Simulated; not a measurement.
{"reaction": "Zr(N(CH3)2)4 + HI → Zr(N(CH3)2)3I + HN(CH3)2", "what": "Protolysis in the gas: the I of HI takes the place of N(CH3)2 on Zr, and that leaves with its H.", "about": "One reaction of two uncharged molecules in the gas. The first is a precursor for atomic layer or chemical vapour deposition, a fragment of one or the product of its earlier exchanges, and the other a co-reactant, etchant, by-product or radical that it may meet. Such reactions run where doses overlap, and are only analogues of those on a surface. The reaction was listed by rule, so the same pair may react faster in another way, and its molecules may never have been made. Each is taken as a monomer, though some, such as BH3 and many of Al's, dimerise. Formulas show which atoms are joined, and no multiple bonds.", "method": {"program": "PySCF 2.15.1, in Gaussian basis sets with density fitting. Elements beyond Kr have scalar-relativistic core potentials, and lighter ones no relativity.", "search": "The learned potential OrbMol-v2 searched each molecule's shapes, conformers and spins. It sought the path from random guesses with the bonds half made, and by drawing the free molecules together, and followed each saddle down on both sides. Isomers of one complex are taken to interconvert freely.", "structures": "The lowest few forms of each molecule and the lowest path's saddles were relaxed in ωB97X-D3(BJ), in def2-TZVP with def2-SVP on C and H. So were that path's intermediates, and the reactants' complex and the deepest one where the potential binds them by over 34 kJ/mol, in one whole spin. That functional also gave the harmonic vibrations (by finite differences), the dipoles, the Mayer bond orders and the Hirshfeld charges, whose free atoms are spherical, spin-restricted Hartree–Fock ones.", "energies": "Single points on those structures in def2-TZVPD, with no counterpoise correction. ωB97M-V is the main method, and each molecule has the spin that is lowest in it. Open shells are unrestricted, and so is a singlet saddle, pair's complex or molecule with a partly filled d shell, where ωB97X-D3(BJ) finds that lower. Those states were tested for stability only in that functional, from which the others start. The d⁰ molecules of Cr, Ru and Os were tested too, unless a doubt says otherwise, but are taken as open shells only where all four functionals prefer that by 8 kJ/mol or more, since exact exchange favours it. Other singlet molecules are restricted and untested. r²SCAN has no exact exchange, and usually puts barriers too low. Spin–orbit coupling is left out, but for the levels of free O, OH and halogen atoms, which are from separate first-order PBE0 runs in our DFT code.", "thermal_terms": "Ideal gases at 1 bar, of rigid rotors with unscaled harmonic vibrations, each in one conformer. The entropy of modes under about 100 cm⁻¹ is damped by Grimme's formula. All the methods share these terms.", "rates": "Transition-state theory from the free reactants over each saddle, with Eckart's tunnelling. That is in series with their meeting, as hard spheres 5 Å across, and with the products' parting, by detailed balance with such a meeting (or for a single product, with its falling apart at kT/h). They're forward rates, in the limit of high pressure, with any complex in a steady state. An error of 10 kJ/mol changes one eightfold at 300 °C. The shared entropies' error can be tenfold too, and isn't in the spread."}, "known_errors": ["Against measurements on small molecules, ωB97M-V missed three of our five marks. Its reaction enthalpies are off by 7 kJ/mol on average (8%) in 27 cases with no transition metal, which passed, and by 20 (24%) in 14 with one, which missed. Its 16 rates of abstraction are off threefold on average, which passed. Its 12 other rates are off twentyfold, and their changes between like cases by 106%, which missed. The worst are its only two of transition metals: Ti(NMe2)4 with NH3 is ten million times too slow, for no known reason, and Fe(CO)4 with H2, which changes spin, 20,000 times too fast. Its 20 activation energies are off by 7 kJ/mol (42%), which missed. In that order CCSD(T), which lacks that Ti case, is off by 6%, 16%, elevenfold, eightfold and 21%. Four more cases have no calculated rate. Nearly all the rates are of silanes and germanes, and none is of Mo, W, Ru, Rh or Ir, nor of an exchange between centres, a silylation, an addition to an oxo or a transfer of O.", "In 47 random cases with a rate, most of them small, a separate search from other random starts gave one over ten times higher in 1 (2%), by 300,000 times, and over ten times lower in 2.", "DFT refines only the potential's lowest saddle for a stage, unless that fails. "], "molecules": {"Zr(N(CH3)2)4": {"spin": "singlet", "reacting_bonds": ["Zr–N 2.05 Å, order 0.90"], "charges_e": ["Zr +0.67"], "dipole_D": 0.02, "symmetry_number": 2}, "HI": {"spin": "singlet", "reacting_bonds": ["H–I 1.61 Å, order 0.99"], "dipole_D": 0.51, "symmetry_number": 1}, "Zr(N(CH3)2)3I": {"spin": "singlet", "reacting_bonds": ["Zr–I 2.75 Å, order 0.97"], "charges_e": ["Zr +0.57"], "dipole_D": 3.95, "symmetry_number": 3}, "HN(CH3)2": {"spin": "singlet", "reacting_bonds": ["H–N 1.01 Å, order 0.98"], "dipole_D": 1.07, "symmetry_number": 1}}, "reaction_enthalpy_at_298_K_kJ_mol": {"ωB97M-V": -115.6, "PW6B95-D3(BJ)": -122.5, "PBE0-D3(BJ)": -120.5, "r²SCAN-D4": -117.2, "range": "6.9 kJ/mol, 6% of their mean size", "signs": "agree"}, "of_which_zero_point_kJ_mol": 21.3, "reaction_entropy_at_298_K_J_mol_K": 8.2, "ωB97M-V_reaction_free_energy_at_1_bar_kJ_mol": {"100 °C": -119.3, "200 °C": -120.9, "300 °C": -122.4, "400 °C": -123.9}, "paths": [{"whole_spin": "singlet", "tries": 88, "path": "The lowest found. A lower one may exist.", "stages": [{"no_barrier": "On the potential the free reactants can fall together into the products' complex with no barrier. ωB97X-D3(BJ) single points at 19 places on that approach, from +8 to -215 kJ/mol over those molecules in their lowest spins, show none over 4 kJ/mol, though one between two of them wouldn't show, and that functional and basis tend to bind more than ωB97M-V does."}], "lowest_complexes_found": [{"what": "the products' complex", "enthalpy_over_the_free_reactants_at_298_K_kJ_mol": {"ωB97M-V": -179.3, "PW6B95-D3(BJ)": -180.6, "PBE0-D3(BJ)": -178.1, "r²SCAN-D4": -170.3, "range": "10.3 kJ/mol, 6% of their mean size", "signs": "agree"}, "entropy_at_298_K_J_mol_K": -163.1, "parting": ["Zr–N 2.52 Å, order 0.27", "H–I 3.22 Å, order 0.00"], "forming": ["Zr–I 2.80 Å, order 0.92", "H–N 1.02 Å, order 0.94"], "charge_on_the_first_reactants_atoms_e": 0.15}]}], "rates": {"no_saddle": "The methods enter only by the reaction's free energy, so their agreement says nothing of the rate's error.", "°C": [100, 200, 300, 400], "log10_rate_constant_cm3_per_molecule_and_s": {"hard spheres": [-9.6, -9.6, -9.5, -9.5]}, "ωB97M-V_log10_chance_per_collision": [0.0, 0.0, 0.0, 0.0], "ωB97M-V_limited_at_300_°C_by": "the reactants' meeting, so this is only a ceiling, and the need to line up can make the real rate far lower"}, "run_times": ["search over shapes, conformers and spins, with the learned potential OrbMol-v2, 2 runs (29 to 37 atoms): 98 to 177 s each on 16 vCPUs (AMD EPYC).", "ωB97X-D3(BJ) relaxations and vibrations, and single points in four functionals, in PySCF, 2 runs (29 to 37 atoms): 2,462 to 5,723 s each on 16 vCPUs (AMD EPYC).", "search over shapes, conformers and spins, with the learned potential OrbMol-v2, 2 runs (2 to 10 atoms): 7 to 25 s each on 4 vCPUs (AMD EPYC, Intel Xeon).", "ωB97X-D3(BJ) relaxations and vibrations, and single points in four functionals, in PySCF, 2 runs (2 to 10 atoms): 11 to 95 s each on 4 vCPUs (AMD EPYC).", "search for a reaction's path, with the learned potential OrbMol-v2 (39 atoms): 2,779 s on 16 vCPUs (AMD EPYC).", "ωB97X-D3(BJ) single points along a path, in PySCF (39 atoms): 1,279 s on 32 vCPUs (AMD EPYC).", "ωB97X-D3(BJ) relaxation of a complex, its vibrations, and single points in four functionals, in PySCF (39 atoms): 4,235 s on 32 vCPUs (AMD EPYC)."]}